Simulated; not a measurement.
{"material": "Fm-3m Rb₂Se(110) on F-43m AlAs(110)", "family": "junctions of semiconductors and insulators", "design": {"substrate": "AlAs", "film": "Rb2Se", "fit": 1}, "method": "One abrupt interface between two stoichiometric slabs in vacuum, at 0 K, with the film strained to the substrate. Indices are on the axes of each space group's standard setting. Each crystal was relaxed beforehand in r²SCAN+rVV10 in VASP. The learned potential PET-MAD ranked its faces and endings, and with D3 chose the arrangement, and but for magnetic metals and some other magnets set the film's thinning and inner displacements and each slab's far face, which DFT holds as they are. r²SCAN+rVV10 in our DFT code (PAW, 480 eV, dipole correction) relaxed up to 6 Å on each side of the interface, and the same atoms of each slab alone, for up to three pairs of endings. The values are those of the pair with the highest work of separation less the cost of its two cuts, which is the potential's less what the bare slabs gain in DFT. Band edges are those of the unstrained bulk crystals in HSE06, plus any spin–orbit shift from r²SCAN in VASP, lined up by the atoms' potentials in each slab's middle, and followed to the interface along any field there.", "check_against_measurements": {"summary": "The valence offsets were compared with published measurements on 103 pairs, whatever face was measured, and the conduction offsets on 40, many of them derived from measured gaps. They were 0.91 and 0.93 eV off (root mean square). Half of the valence offsets were within 0.38 eV, but 19 missed by over 1 eV, and the worst by 3.9 eV. Sorted afterwards, those with a face that is said to be made neutral by a partly filled plane, or with a warning of a field, did no better than predicting no change, and those with a gap of over 6 eV were about 1.2 eV off. The work and the dipole are unchecked. About a fifth of the library was added after this comparison: most of its magnets, ordered alloys and semimetals, every crystal of over 24 atoms, and those with Pr, Nd or a noble gas.", "properties": {"valence offset": {"bar": "missed, with a mean error in a change of 0.92 eV, against a bar of 0.35 and 1.76 for predicting no change", "least_change_taken_as_resolved": "0.95 eV"}, "conduction offset": {"bar": "missed, with a mean error in a change of 0.70 eV, against a bar of 0.35 and 1.42 for predicting no change", "least_change_taken_as_resolved": "0.95 eV"}}}, "known_limit": "Our DFT code often warns that a k-mesh, which is shifted off Γ, lacks the crystal's symmetry. For 107 bulk crystals with that warning, the HSE06 gaps were within 0.1 eV of VASP's. Its effect on the slabs is untested.", "warnings": ["Nothing tests how far the two crystals would react in time, or whether this interface could be grown. Other faces, endings or oxygen contents can give very different values."], "caution": "Some of these results are doubtful; see the notes after them.", "substrate": {"formula": "AlAs", "space_group": "F-43m", "lattice_lengths_A": [5.667, 5.667, 5.667], "face": "(110)", "cells_in_the_ending": 1, "outer_planes_before_relaxing": "AlAs, AlAs at 2.0 Å", "on_the_relaxed_bare_face": "each element's outermost atom lies at a depth of 0.0 Å for As and 0.7 Å for Al", "hse06_gap_eV": 1.98, "r2scan_rvv10_gap_without_spin_orbit_coupling_eV": 1.76, "spin_orbit_coupling_included": true, "bare_ionisation_energy_eV": 5.74, "bare_electron_affinity_eV": 3.76}, "film": {"formula": "Rb2Se", "space_group": "Fm-3m", "lattice_lengths_A": [7.993, 7.993, 7.993], "face": "(110)", "cells_in_the_ending": 1, "outer_planes_before_relaxing": "Rb₂Se, Rb₂Se at 2.8 Å", "on_the_relaxed_bare_face": "each element's outermost atom lies at a depth of 0.0 Å for Rb and 0.2 Å for Se", "note": "The lattice lengths are the unstrained crystal's, and the bare levels the strained film's.", "hse06_gap_eV": 2.63, "r2scan_rvv10_gap_without_spin_orbit_coupling_eV": 2.12, "spin_orbit_coupling_included": true, "bare_ionisation_energy_eV": 4.07, "bare_electron_affinity_eV": 1.44}, "fit": "1 cell of Rb₂Se(110) on 2 of AlAs(110), with [1-10] along [001], in 45.4 Å² and 57 atoms; the film is strained by +0.3% and +0.3% in the plane and −0.2% along its normal", "values": {"valence_offset_eV": -1.11, "conduction_offset_eV": -0.46, "work_of_separation_J_per_m2": 0.73, "shortest_distance_across_A": 2.4, "interface_dipole_eV": -2.79, "alignment": "staggered (type II), with the lower conduction edge in Rb₂Se and the higher valence edge in AlAs"}, "standard_errors": {}, "definitions": {"valence_offset_eV": "The film's valence edge less the substrate's.", "conduction_offset_eV": "The film's conduction edge less the substrate's.", "work_of_separation_J_per_m2": "The energy to part the interface into two relaxed slabs, with the film still strained.", "shortest_distance_across_A": "The shortest distance between an atom of the substrate and one of the film.", "interface_dipole_eV": "How far joining raises the film's levels against the substrate's, from where a common vacuum level puts them."}, "search": ["the learned potential PET-MAD, with D3's dispersion, relaxed 32 placings, and has a work of separation of 0.75 J/m² for this one", "AlAs ends, before relaxing and in one cell of its face, in AlAs, AlAs at 2.0 Å", "Rb₂Se ends, before relaxing and in one cell of its face, in Rb₂Se, Rb₂Se at 2.8 Å"], "other_endings": [], "bonding": "shortest distance across 2.40 Å (Se–Al, the film's atom first); contacts within 1.17 times their covalent radii and 0.7 Å of both atoms' shortest: Se–Al 2.2 per nm² at 2.40 Å, Rb–As 8.8 per nm² at 3.26–3.92 Å, Rb–Al 2.2 per nm² at 3.49 Å", "structure": {"cell_A": [[0.0, 5.667, 0.0], [-8.015, 0.0, 0.0], [0.0, 0.0, 50.4]], "symbols": "Al As Al As Al As Al As Al As Al As Al As Al As Al As Al As Al As Al As Al As Al As Al As Al As Al As Al As Rb Rb Se Rb Rb Se Rb Rb Se Rb Rb Se Rb Rb Se Rb Rb Se Rb Rb Se", "substrate_atoms": 36, "positions_from_the_learned_potential_A": [[-4.01, 5.24, 8.18], [-2.01, 4.08, 7.5], [-2.0, 2.85, 9.62], [-4.01, 1.43, 9.74], [-4.01, 5.65, 11.74], [-2.0, 4.22, 11.7], [-2.0, 2.83, 13.72], [-4.01, 1.42, 13.72], [-4.01, 0.0, 15.73], [-2.0, 4.25, 15.73], [-2.0, 2.83, 17.73], [-4.01, 1.42, 17.73], [-4.0, 5.65, 19.7], [-1.99, 4.24, 19.74], [-1.95, 2.84, 21.78], [-4.01, 1.46, 21.67], [-4.03, 5.17, 23.06], [-2.03, 4.14, 23.84], [-0.0, 5.24, 8.18], [-6.01, 4.08, 7.5], [-6.01, 2.85, 9.62], [-0.0, 1.43, 9.74], [-8.01, 5.65, 11.74], [-6.01, 4.22, 11.7], [-6.01, 2.83, 13.72], [0.0, 1.42, 13.72], [0.0, 0.0, 15.73], [-6.01, 4.25, 15.73], [-6.01, 2.83, 17.73], [-8.01, 1.42, 17.73], [-0.0, 0.01, 19.75], [-6.02, 4.24, 19.73], [-6.06, 2.85, 21.76], [-8.01, 1.37, 21.8], [-8.0, 5.58, 23.82], [-6.02, 4.12, 23.83], [-5.91, 3.15, 42.88], [-1.66, 3.16, 42.9], [-7.79, 0.32, 42.68], [-1.8, 0.32, 39.98], [-5.76, 0.32, 39.99], [-3.78, 3.15, 40.15], [-5.78, 3.15, 37.22], [-1.77, 3.15, 37.22], [-7.78, 0.31, 37.22], [-1.77, 0.31, 34.4], [-5.78, 0.31, 34.4], [-3.78, 3.15, 34.4], [-5.78, 3.15, 31.58], [-1.77, 3.15, 31.58], [-7.78, 0.31, 31.58], [-1.91, 0.45, 28.92], [-5.76, 0.29, 28.7], [-3.76, 3.2, 28.79], [-4.32, 1.92, 25.57], [-0.87, 3.59, 26.83], [-7.75, 0.83, 26.03]], "relaxed_positions_A": [[-4.01, 5.24, 8.18], [-2.01, 4.08, 7.5], [-2.0, 2.85, 9.62], [-4.01, 1.43, 9.74], [-4.01, 5.65, 11.74], [-2.0, 4.22, 11.7], [-2.0, 2.83, 13.72], [-4.01, 1.42, 13.72], [-4.01, 0.0, 15.73], [-2.0, 4.25, 15.73], [-2.0, 2.83, 17.73], [-4.01, 1.42, 17.73], [-4.01, 5.65, 19.7], [-2.0, 4.24, 19.74], [-1.96, 2.84, 21.78], [-4.01, 1.47, 21.68], [-4.04, 5.17, 23.06], [-2.03, 4.16, 23.85], [-0.0, 5.24, 8.18], [-6.01, 4.08, 7.5], [-6.01, 2.85, 9.62], [-0.0, 1.43, 9.74], [-8.01, 5.65, 11.74], [-6.01, 4.22, 11.7], [-6.01, 2.83, 13.72], [0.0, 1.42, 13.72], [0.0, 0.0, 15.73], [-6.01, 4.25, 15.73], [-6.01, 2.83, 17.73], [-8.01, 1.42, 17.73], [-0.01, 0.01, 19.75], [-6.02, 4.24, 19.73], [-6.06, 2.85, 21.77], [-8.02, 1.38, 21.8], [-8.0, 5.6, 23.82], [-6.03, 4.14, 23.84], [-5.89, 3.16, 42.91], [-1.64, 3.17, 42.93], [-7.77, 0.33, 42.71], [-1.78, 0.32, 40.01], [-5.73, 0.33, 40.02], [-3.76, 3.16, 40.17], [-5.76, 3.16, 37.25], [-1.75, 3.16, 37.25], [-7.76, 0.32, 37.25], [-1.75, 0.32, 34.43], [-5.76, 0.32, 34.43], [-3.75, 3.16, 34.43], [-5.76, 3.16, 31.61], [-1.75, 3.16, 31.61], [-7.76, 0.32, 31.61], [-1.89, 0.43, 28.92], [-5.76, 0.28, 28.71], [-3.74, 3.18, 28.85], [-4.33, 1.92, 25.57], [-0.87, 3.55, 26.83], [-7.74, 0.79, 26.05]], "largest_force_eV_per_A": 0.027}, "notes_on_the_results": {"warnings": ["The joined cell has rearranged, moving an atom of Rb in Rb₂Se by 1.9 Å, and another search could end elsewhere."]}, "run_times": ["structure search with the learned potential PET-MAD and D3 (57 atoms): 182 s on 16 vCPUs (AMD EPYC).", "r²SCAN+rVV10 potentials and edges of a bulk crystal in our DFT code, 2 runs (2 to 3 atoms): 4 to 5 s each on 16 vCPUs (AMD EPYC).", "HSE06 band edges of a bulk crystal in our DFT code, 2 runs (2 to 3 atoms): 5 to 6 s each on 16 vCPUs (AMD EPYC).", "r²SCAN+rVV10 relaxation of a slab in our DFT code, 3 runs (21 to 57 atoms): 20 to 52 s each on 16 vCPUs (AMD EPYC).", "r²SCAN+rVV10 single point of a slab in our DFT code, 3 runs (21 to 57 atoms): 14 to 134 s each on 16 vCPUs (AMD EPYC, Intel Xeon)."]}